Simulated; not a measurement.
{"formula": "VRuSi", "space_group": "Ima2", "property": "orbital make-up of the electronic states", "method": {"name": "r²SCAN, with Löwdin's projections of the states", "program": "our DFT code", "known_error": "In our tests on 61 crystals, our DFT code and VASP agreed within 0.05 eV on a centre and 1 point on a share nine times in ten, but another choice of orbitals often changes a share by 10 to 60% of itself, and typically moves a centre by 0.1 eV, or by 0.3 for an early metal's d and 0.7 for a metal's p."}, "notes": ["Our DFT code projects the states on free atoms' orbitals, made orthogonal by Löwdin's method, and our own script averages over energy, so counts and shares are approximate.", "A shell's centre is the mean energy of the middle 80% of its filled states, over all its element's atoms, and its marks are the means around their 10% and 90% points. Its count includes its share of the bonds, so a formally empty shell has one too.", "Energies are from the Fermi level, and states are counted down to −12 eV, or −17 for V 3d and Si 3p. A shell may have gaps between its marks, so its centre is a mean and needn't be a level. Weight in a distant band can pull a mark far out, and the centre too.", "Densities of states are of both spins, and are converged to about 5%, except beside narrow peaks and in dips. Those at the Fermi level are averaged over about 0.1 eV, so beside a steep edge they take in its tail.", "The rest of the states lies in shells that aren't named, such as most elements' outer s, or in no orbital, as between the atoms. Most metals' empty p shells aren't projected on, so their neighbours' counts and shares take in part of that weight.", "The remaining notes are on the crystal's structure and ground state.", "r²SCAN can give a metal moments that are too large, or that the real one lacks, and can choose the wrong order.", "r²SCAN's large moments on V made several metals' volumes over 5% too large in our tests."], "structure": {"cell": {"a": 6.824, "b": 11.066, "c": 6.405}, "sites": [["V", "4b", 0.25, 0.0066, 0], ["V", "4b", 0.25, 0.2167, 0.3749], ["V", "4b", 0.25, 0.6931, 0.8862], ["Ru", "4a", 0, 0, 0.3349], ["Ru", "8c", 0.0404, 0.6292, 0.2148], ["Si", "4b", 0.25, 0.0337, 0.6014], ["Si", "8c", 0.0084, 0.6665, 0.585]], "relaxed_in": "r²SCAN", "starting_structure": "a guess, made by putting other elements into another crystal's structure, and relaxing or resizing it with learned potentials"}, "values": {"filled_shells": {"V 3d": {"electrons_per_atom": 3.9, "centre_eV": -2.05, "lower_mark_eV": -5.0, "upper_mark_eV": -0.3}, "Ru 4d": {"electrons_per_atom": 7.4, "centre_eV": -3.11, "lower_mark_eV": -5.7, "upper_mark_eV": -1.0}, "Si 3p": {"electrons_per_atom": 2.9, "centre_eV": -4.07, "lower_mark_eV": -6.1, "upper_mark_eV": -1.5}}, "states_at_the_fermi_level_per_eV_per_atom": 0.56, "mean_states_per_eV_per_atom_in_ranges_from_the_fermi_level": {"−1.5 to 0 eV": 0.73, "−0.3 to 0 eV": 0.77, "0 to 0.3 eV": 0.42, "0 to 1.5 eV": 0.93}, "shares_at_the_fermi_level_percent": {"V 3d": 58, "Ru 4d": 31, "Si 3p": 6, "the rest": 5}, "states_at_the_fermi_level_per_eV_per_atom_of_its_element": {"V 3d": 0.97, "Ru 4d": 0.53, "Si 3p": 0.098}}, "ground_state": {"method": "r²SCAN", "program": "our DFT code", "energy_above_hull_meV_per_atom": 52, "magnetic_order": "antiferromagnetic"}, "notes_on_the_results": {"notes": ["Within 1.5 eV of the Fermi level the density of states, per eV and atom and averaged over about 0.1 eV, is highest (1.28) at +1.30 eV. Within 1.5 eV of the Fermi level it is lowest (0.39) at +0.15 eV."]}, "run_times": {"this_property": ["Our DFT code, r²SCAN single point with density of states (36 atoms, 120 k-points, 600-point k-mesh for the density of states, spin-polarised): 18 min on 16 vCPUs (AMD EPYC)."]}}